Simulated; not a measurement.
{"material": "P-3m1 Sc₂C(01-11) on Pmc2₁ AlGaN₂(010) [wurtzite (10-10)]", "family": "metals on semiconductors and insulators", "design": {"substrate": "AlGaN2", "film": "Sc2C", "fit": 1}, "method": "One abrupt interface between two stoichiometric slabs in vacuum, at 0 K, with the film strained to the substrate. Indices are on the axes of each space group's standard setting. Each crystal was relaxed beforehand in r²SCAN+rVV10 in VASP. The learned potential PET-MAD ranked its faces and endings, and with D3 chose the arrangement, and but for magnetic metals and some other magnets set the film's thinning and inner displacements and each slab's far face, which DFT holds as they are. r²SCAN+rVV10 in our DFT code (PAW, 480 eV, dipole correction) relaxed up to 6 Å on each side of the interface, and the same atoms of each slab alone, for up to three pairs of endings. The values are those of the pair with the highest work of separation less the cost of its two cuts, which is the potential's less what the bare slabs gain in DFT. Band edges are those of the unstrained bulk crystals in HSE06, plus any spin–orbit shift from r²SCAN in VASP, lined up by the atoms' potentials in each slab's middle, and followed to the interface along any field there.", "check_against_measurements": {"summary": "The barriers were compared with published measurements on 249 pairs, whatever face was measured and with a pair's two barriers related by its measured gap, and were 0.45 eV off for electrons and 0.53 for holes (root mean square), with the largest misses on wide gaps. Their differences between two substrates under one metal beat predicting none, though for electrons only narrowly without the gaps of over 5 eV, but those between two metals on one substrate didn't: they were 0.44 eV off against 0.38, though 70% of those measured at 0.2 eV or more had the right sign. The works were compared with those of 62 pairs, mostly from liquid drops on ceramics or glass and then raised by 28% (the median by which the solid metals' calculated surface energies exceed their liquids' measured surface tensions), and were 0.76 J/m² too high on average, most of all on nitrides, SiC and diamond, and their differences were worse than predicting none (1.04 against 0.54 J/m²). The dipole is unchecked. Where two metals' barriers were calculated to differ by 0.65 eV or more, the measured difference was typically a third of that, so a ranking of metals is the calculation's, and may not hold in real contacts. The 25 electron barriers that were calculated at 0.6 eV or less, with 1.5 eV or more for holes, were 0.5 eV too low on average. About a fifth of the library was added after this comparison: most of its magnets, ordered alloys and semimetals, every crystal of over 24 atoms, and those with Pr, Nd or a noble gas. Eleven electron barriers with those metals, seven of them Cr's, were then 0.77 eV off, or 0.43 without Cr on BN, which was 2.2 eV too low. Three more were stopped unfinished.", "properties": {"electron barrier": {"bar": "missed, with an error in a change of substrate of 0.63 eV, against a bar of 0.40 and 1.31 for predicting no change", "least_change_taken_as_resolved": "0.65 eV"}, "hole barrier": {"bar": "missed, with an error in a change of substrate of 0.80 eV, against a bar of 0.40 and 1.71 for predicting no change", "least_change_taken_as_resolved": "0.8 eV"}}, "failed": {"a barrier's change between two metals on one substrate": "an error of 0.44 eV, against a bar of 0.40 and 0.38 for predicting no change", "work of separation": "an error in a change of 1.04 J/m², against a bar of 0.45 and 0.54 for predicting no change"}}, "known_limit": "Against measurements of liquid metals on crystals with a gap, this method's works of separation did worse than predicting no change. They are those of ideal, clean faces, and can be many times the measured ones, above all on diamond, SiC and nitrides.", "warnings": ["Under this face, AlGaN₂'s ordered cell has planes with unlike shares of Ga and Al, where a random alloy's are alike. So its bare levels and the values belong to this ordering and ending, and needn't be the alloy's.", "AlGaN₂ is a small ordered cell, which stands for a crystal whose mixed atoms are usually disordered. Its gap and band edges may differ from a random one's by a few tenths of an eV.", "Nothing tests how far the two crystals would react in time, or whether this interface could be grown. Other faces, endings or oxygen contents can give very different values."], "substrate": {"formula": "AlGaN2", "space_group": "Pmc2_1", "lattice_lengths_A": [3.141, 5.435, 5.088], "face": "(010)", "cells_in_the_ending": 1, "outer_planes_before_relaxing": "GaN, AlN at 0.9 Å, AlN at 2.7 Å", "on_the_relaxed_bare_face": "each element's outermost atom lies at a depth of 0.0 Å for N, 0.2 Å for Ga and 0.8 Å for Al", "hse06_gap_eV": 4.39, "r2scan_rvv10_gap_without_spin_orbit_coupling_eV": 3.55, "spin_orbit_coupling_included": true, "bare_ionisation_energy_eV": 6.84, "bare_electron_affinity_eV": 2.45}, "film": {"formula": "Sc2C", "space_group": "P-3m1", "lattice_lengths_A": [3.322, 3.322, 5.645], "face": "(01-11)", "cells_in_the_ending": 1, "outer_planes_before_relaxing": "ScC, Sc at 0.6 Å, ScC at 2.7 Å", "on_the_relaxed_bare_face": "each element's outermost atom lies at a depth of 0.0 Å for Sc and 0.3 Å for C", "note": "The lattice lengths are the unstrained crystal's, and the bare levels the strained film's.", "bare_work_function_eV": 3.16}, "fit": "3 cells of Sc₂C(01-11) on 4 of AlGaN₂(010), with [1-101] along [20-1], in 63.9 Å² and 173 atoms; the film is strained by +2.1% and −0.8% in the plane and −0.1% along its normal", "values": {"electron_barrier_eV": 1.6, "hole_barrier_eV": 2.79, "work_of_separation_J_per_m2": 2.44, "shortest_distance_across_A": 2.1, "interface_dipole_eV": -0.89}, "standard_errors": {}, "definitions": {"electron_barrier_eV": "The substrate's conduction edge less the Fermi level.", "hole_barrier_eV": "The Fermi level less the substrate's valence edge.", "work_of_separation_J_per_m2": "The energy to part the interface into two relaxed slabs, with the film still strained.", "shortest_distance_across_A": "The shortest distance between an atom of the substrate and one of the film.", "interface_dipole_eV": "How far joining raises the film's levels against the substrate's, from where a common vacuum level puts them."}, "search": ["the learned potential PET-MAD, with D3's dispersion, relaxed 32 placings, and has a work of separation of 2.55 J/m² for this one", "AlGaN₂ ends, before relaxing and in one cell of its face, in GaN, AlN at 0.9 Å, AlN at 2.7 Å", "Sc₂C ends, before relaxing and in one cell of its face, in ScC, Sc at 0.6 Å, ScC at 2.7 Å", "AlGaN₂'s indices are on its ordered cell's axes, and its (010) is the (10-10) face of its parent wurtzite"], "other_endings": [], "bonding": "shortest distance across 2.10 Å (C–Ga, the film's atom first); contacts within 1.17 times their covalent radii and 0.7 Å of both atoms' shortest: C–Ga 3.1 per nm² at 2.10–2.14 Å, Sc–N 9.4 per nm² at 2.22–2.69 Å, Sc–Al 6.3 per nm² at 2.65–3.35 Å, Sc–Ga 7.8 per nm² at 2.72–2.90 Å", "structure": {"cell_A": [[6.283, 5.088, 0.0], [-6.283, 5.088, 0.0], [0.0, 0.0, 46.08]], "symbols": "Ga N Al N N Al N Ga Ga N Al N N Al N Ga Ga N Al N N Al N Ga Ga N Al N N Al N Ga Ga N Al N N Al N Ga Ga N Al N N Al N Ga Ga N Al N N Al N Ga Ga N Al N N Al N Ga Ga N Al N N Al N Ga Ga N Al N N Al N Ga Ga N Al N N Al N Ga Ga N Al N N Al N Ga Ga N Al N N Al N Ga Ga N Al N N Al N Ga Ga N Al N N Al N Ga Ga N Al N N Al N Ga Sc C Sc Sc C Sc Sc C Sc Sc C Sc Sc C Sc Sc C Sc Sc C Sc Sc C Sc Sc C Sc Sc C Sc Sc C Sc Sc C Sc Sc C Sc Sc C Sc Sc C Sc", "substrate_atoms": 128, "positions_from_the_learned_potential_A": [[-3.14, 5.26, 7.16], [-3.14, 7.05, 6.95], [-1.57, 7.62, 7.71], [4.71, 4.42, 7.82], [-1.57, 6.98, 9.55], [-1.57, 5.1, 9.64], [3.14, 4.5, 10.46], [-3.14, 7.62, 10.48], [-3.14, 5.09, 12.32], [-3.14, 7.05, 12.35], [-1.57, 7.63, 13.22], [4.71, 4.43, 13.26], [-1.57, 6.98, 14.99], [-1.57, 5.09, 15.02], [3.14, 4.51, 15.9], [3.14, 2.55, 15.92], [-3.14, 5.09, 17.75], [-3.14, 7.05, 17.78], [-1.57, 7.63, 18.66], [4.71, 4.43, 18.69], [-1.57, 6.98, 20.42], [-1.57, 5.09, 20.46], [3.14, 4.51, 21.33], [3.14, 2.55, 21.36], [-3.16, 5.1, 23.15], [-3.15, 7.05, 23.23], [-1.58, 7.67, 24.07], [4.7, 4.47, 24.13], [-1.64, 6.97, 25.82], [-1.63, 5.1, 25.7], [3.18, 4.55, 26.93], [-3.2, 7.56, 26.88], [-0.0, 0.17, 7.16], [0.0, 1.96, 6.95], [1.57, 2.53, 7.71], [1.57, 4.42, 7.82], [1.57, 1.89, 9.55], [-4.71, 5.1, 9.64], [-0.0, 4.5, 10.46], [-0.0, 2.53, 10.48], [0.0, 0.0, 12.32], [-0.0, 1.96, 12.35], [1.57, 2.54, 13.22], [1.57, 4.43, 13.26], [1.57, 1.89, 14.99], [-4.71, 5.09, 15.02], [0.0, 4.51, 15.9], [0.0, 2.55, 15.92], [0.0, 0.0, 17.75], [-0.0, 1.96, 17.78], [1.57, 2.54, 18.66], [1.57, 4.43, 18.69], [1.57, 1.89, 20.42], [-4.71, 5.09, 20.46], [0.0, 4.51, 21.33], [0.0, 2.55, 21.36], [0.01, 0.0, 23.19], [0.0, 1.96, 23.23], [1.56, 2.52, 24.11], [1.59, 4.41, 24.11], [1.49, 1.91, 25.95], [-4.76, 5.06, 25.97], [-0.02, 4.75, 26.65], [-0.01, 2.8, 26.85], [-0.0, 5.26, 7.16], [0.0, 7.05, 6.95], [1.57, 7.62, 7.71], [-4.71, 4.42, 7.82], [1.57, 6.98, 9.55], [1.57, 5.1, 9.64], [-0.0, 9.59, 10.46], [-0.0, 7.62, 10.48], [-0.0, 5.09, 12.32], [-0.0, 7.05, 12.35], [1.57, 7.63, 13.22], [-4.71, 4.43, 13.26], [1.57, 6.98, 14.99], [1.57, 5.09, 15.02], [0.0, 9.6, 15.9], [-0.0, 7.63, 15.92], [-0.0, 5.09, 17.75], [-0.0, 7.05, 17.78], [1.57, 7.63, 18.66], [-4.71, 4.43, 18.69], [1.57, 6.98, 20.42], [1.57, 5.09, 20.46], [0.0, 9.6, 21.33], [-0.0, 7.63, 21.36], [0.02, 5.09, 23.17], [0.0, 7.06, 23.23], [1.59, 7.67, 24.06], [-4.7, 4.47, 24.16], [1.67, 6.97, 25.79], [1.65, 5.1, 25.82], [-0.04, 9.36, 26.72], [0.05, 7.4, 26.68], [3.14, 5.26, 7.16], [3.14, 7.05, 6.95], [-1.57, 2.53, 7.71], [-1.57, 4.42, 7.82], [-1.57, 1.89, 9.55], [4.71, 5.1, 9.64], [-3.14, 4.5, 10.46], [3.14, 7.62, 10.48], [3.14, 5.09, 12.32], [3.14, 7.05, 12.35], [-1.57, 2.54, 13.22], [-1.57, 4.43, 13.26], [-1.57, 1.89, 14.99], [4.71, 5.09, 15.02], [-3.14, 4.51, 15.9], [-3.14, 2.55, 15.92], [3.14, 5.09, 17.75], [3.14, 7.05, 17.78], [-1.57, 2.54, 18.66], [-1.57, 4.43, 18.69], [-1.57, 1.89, 20.42], [4.71, 5.09, 20.46], [-3.14, 4.51, 21.33], [-3.14, 2.55, 21.36], [3.14, 5.1, 23.16], [3.15, 7.05, 23.22], [-1.57, 2.53, 24.1], [-1.58, 4.41, 24.04], [-1.52, 1.93, 25.94], [4.74, 5.11, 25.89], [-3.11, 4.57, 26.86], [3.14, 7.63, 26.89], [-5.66, 5.28, 39.13], [-0.75, 5.28, 38.87], [-2.3, 6.99, 38.67], [-0.66, 5.29, 36.65], [-2.21, 6.99, 36.44], [-3.73, 5.29, 36.17], [-2.0, 6.99, 34.2], [-3.52, 5.29, 33.9], [1.24, 1.89, 33.6], [-3.28, 5.27, 31.66], [1.5, 1.91, 31.44], [-0.08, 6.96, 30.96], [1.49, 1.79, 29.23], [-0.06, 3.35, 28.93], [-1.52, 5.25, 28.36], [0.62, 6.98, 39.13], [-0.75, 1.89, 38.87], [-2.3, 3.59, 38.67], [-0.66, 1.9, 36.65], [-2.21, 3.6, 36.44], [2.56, 6.99, 36.17], [-2.0, 3.6, 34.2], [2.76, 6.99, 33.9], [1.24, 8.68, 33.6], [2.92, 6.98, 31.67], [1.48, 8.65, 31.34], [-0.05, 3.64, 31.1], [1.48, 8.77, 29.0], [-0.12, 0.27, 29.27], [-1.57, 1.82, 29.13], [0.62, 3.59, 39.13], [-0.75, 8.68, 38.87], [3.98, 5.29, 38.67], [-0.66, 8.68, 36.65], [4.07, 5.29, 36.44], [2.56, 3.59, 36.17], [4.28, 5.29, 34.2], [2.76, 3.6, 33.9], [1.24, 5.28, 33.6], [2.98, 3.61, 31.63], [1.47, 5.29, 31.24], [-0.06, 0.13, 31.34], [1.47, 5.26, 28.76], [-0.02, 7.03, 28.77], [-1.42, 8.92, 28.41]], "relaxed_positions_A": [[-3.14, 5.26, 7.16], [-3.14, 7.05, 6.95], [-1.57, 7.62, 7.71], [4.71, 4.42, 7.82], [-1.57, 6.98, 9.55], [-1.57, 5.1, 9.64], [3.14, 4.5, 10.46], [-3.14, 7.62, 10.48], [-3.14, 5.09, 12.32], [-3.14, 7.05, 12.35], [-1.57, 7.63, 13.22], [4.71, 4.43, 13.26], [-1.57, 6.98, 14.99], [-1.57, 5.09, 15.02], [3.14, 4.51, 15.9], [3.14, 2.55, 15.92], [-3.14, 5.09, 17.75], [-3.14, 7.05, 17.78], [-1.57, 7.63, 18.66], [4.71, 4.43, 18.69], [-1.57, 6.98, 20.42], [-1.57, 5.09, 20.46], [3.14, 4.51, 21.33], [3.14, 2.55, 21.36], [-3.16, 5.1, 23.17], [-3.15, 7.05, 23.22], [-1.58, 7.66, 24.09], [4.7, 4.47, 24.13], [-1.64, 6.94, 25.81], [-1.63, 5.08, 25.71], [3.17, 4.54, 26.92], [-3.18, 7.53, 26.93], [-0.0, 0.17, 7.16], [0.0, 1.96, 6.95], [1.57, 2.53, 7.71], [1.57, 4.42, 7.82], [1.57, 1.89, 9.55], [-4.71, 5.1, 9.64], [-0.0, 4.5, 10.46], [-0.0, 2.53, 10.48], [0.0, 0.0, 12.32], [0.0, 1.96, 12.35], [1.57, 2.54, 13.22], [1.57, 4.43, 13.26], [1.57, 1.89, 14.99], [-4.71, 5.09, 15.02], [0.0, 4.51, 15.9], [0.0, 2.55, 15.92], [0.0, 0.0, 17.75], [0.0, 1.96, 17.78], [1.57, 2.54, 18.66], [1.57, 4.43, 18.69], [1.57, 1.89, 20.42], [-4.71, 5.09, 20.46], [0.0, 4.51, 21.33], [0.0, 2.55, 21.36], [0.01, 0.0, 23.2], [0.0, 1.95, 23.23], [1.57, 2.52, 24.12], [1.59, 4.41, 24.1], [1.5, 1.9, 25.94], [-4.76, 5.05, 25.99], [-0.02, 4.73, 26.64], [0.02, 2.79, 26.87], [-0.0, 5.26, 7.16], [0.0, 7.05, 6.95], [1.57, 7.62, 7.71], [-4.71, 4.42, 7.82], [1.57, 6.98, 9.55], [1.57, 5.1, 9.64], [-0.0, 9.59, 10.46], [-0.0, 7.62, 10.48], [0.0, 5.09, 12.32], [0.0, 7.05, 12.35], [1.57, 7.63, 13.22], [-4.71, 4.43, 13.26], [1.57, 6.98, 14.99], [1.57, 5.09, 15.02], [0.0, 9.6, 15.9], [0.0, 7.63, 15.92], [0.0, 5.09, 17.75], [0.0, 7.05, 17.78], [1.57, 7.63, 18.66], [-4.71, 4.43, 18.69], [1.57, 6.98, 20.42], [1.57, 5.09, 20.46], [0.0, 9.6, 21.33], [0.0, 7.63, 21.36], [0.02, 5.09, 23.18], [0.0, 7.06, 23.22], [1.59, 7.66, 24.07], [-4.7, 4.46, 24.16], [1.67, 6.96, 25.79], [1.65, 5.09, 25.84], [-0.05, 9.36, 26.71], [0.05, 7.4, 26.7], [3.14, 5.26, 7.16], [3.14, 7.05, 6.95], [-1.57, 2.53, 7.71], [-1.57, 4.42, 7.82], [-1.57, 1.89, 9.55], [4.71, 5.1, 9.64], [-3.14, 4.5, 10.46], [3.14, 7.62, 10.48], [3.14, 5.09, 12.32], [3.14, 7.05, 12.35], [-1.57, 2.54, 13.22], [-1.57, 4.43, 13.26], [-1.57, 1.89, 14.99], [4.71, 5.09, 15.02], [-3.14, 4.51, 15.9], [-3.14, 2.55, 15.92], [3.14, 5.09, 17.75], [3.14, 7.05, 17.78], [-1.57, 2.54, 18.66], [-1.57, 4.43, 18.69], [-1.57, 1.89, 20.42], [4.71, 5.09, 20.46], [-3.14, 4.51, 21.33], [-3.14, 2.55, 21.36], [3.14, 5.09, 23.17], [3.15, 7.05, 23.21], [-1.57, 2.52, 24.11], [-1.58, 4.4, 24.03], [-1.52, 1.93, 25.95], [4.73, 5.1, 25.9], [-3.1, 4.56, 26.87], [3.13, 7.6, 26.93], [-5.75, 5.26, 39.18], [-0.85, 5.26, 38.93], [-2.39, 6.96, 38.73], [-0.76, 5.27, 36.7], [-2.3, 6.97, 36.49], [-3.82, 5.27, 36.22], [-2.09, 6.97, 34.25], [-3.61, 5.27, 33.95], [1.15, 1.87, 33.66], [-3.34, 5.24, 31.73], [1.47, 1.9, 31.49], [-0.12, 6.96, 30.97], [1.55, 1.8, 29.28], [-0.0, 3.34, 28.93], [-1.5, 5.26, 28.36], [0.53, 6.96, 39.18], [-0.85, 1.87, 38.93], [-2.39, 3.57, 38.73], [-0.76, 1.88, 36.7], [-2.3, 3.58, 36.49], [2.46, 6.96, 36.22], [-2.09, 3.58, 34.25], [2.67, 6.97, 33.95], [1.15, 8.65, 33.66], [2.86, 6.95, 31.71], [1.41, 8.62, 31.39], [-0.11, 3.63, 31.11], [1.52, 8.77, 29.04], [-0.02, 0.27, 29.24], [-1.53, 1.79, 29.09], [0.53, 3.56, 39.18], [-0.85, 8.65, 38.93], [3.89, 5.27, 38.73], [-0.76, 8.66, 36.7], [3.98, 5.27, 36.49], [2.46, 3.57, 36.22], [4.19, 5.27, 34.25], [2.67, 3.57, 33.95], [1.15, 5.26, 33.66], [2.92, 3.61, 31.7], [1.37, 5.28, 31.3], [-0.12, 0.13, 31.33], [1.51, 5.25, 28.79], [0.0, 7.03, 28.77], [-1.4, 8.93, 28.42]], "largest_force_eV_per_A": 0.06}, "run_times": ["structure search with the learned potential PET-MAD and D3 (173 atoms): 497 s on 16 vCPUs (AMD EPYC).", "r²SCAN+rVV10 potentials and edges of a bulk crystal in our DFT code (8 atoms): 5 s on 16 vCPUs (AMD EPYC).", "HSE06 band edges of a bulk crystal in our DFT code (8 atoms): 7 s on 16 vCPUs (AMD EPYC).", "r²SCAN+rVV10 relaxation of a slab in our DFT code, 3 runs (45 to 173 atoms): 37 to 393 s each on 16 vCPUs (AMD EPYC).", "r²SCAN+rVV10 single point of a slab in our DFT code, 3 runs (45 to 173 atoms): 31 to 214 s each on 16 vCPUs (AMD EPYC)."]}